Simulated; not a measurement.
{"film": "amorphous In–Zn oxide (In:Zn = 2:1)", "defect": "one H in an oxygen vacancy", "series": "Single H atoms in oxygen vacancies in amorphous In–Zn oxide (In:Zn = 2:1), from site to site", "method": "Plane-wave PAW DFT in our DFT code, at the one k-point (¼, ¼, ¼) and at the film's own fixed lattice. r²SCAN found the structures, with the middle of a smooth cutoff at 330 eV in the searches and then at 540 eV. HSE06, DD-PBE0 and HISS are single points at those structures, at 510 eV. DD-PBE0 has 1/ε∞ = 0.246 of exact exchange, by the film's calculated ε∞, and HISS is a double range-separated hybrid. An even number of electrons was relaxed without spin, and then tested for a lower magnetic state in r²SCAN, but in the hybrids only at saddles with a narrow gap. \"HSE06, relaxed\" is no single point, but has each structure converged again in HSE06. At each charge DFT relaxed starting structures about the site, and for a full shell that stayed there a learned potential proposed more. The lowest form at the site was taken, which needn't be the lowest in the cell. Where hops were searched, it then settled, step by step, into any lower minimum that it reaches with its electrons kept, either over less than 0.2 eV or, if that minimum is no hop away, by a way no higher than its lowest hop. Values are for the settled form unless they say otherwise. Only forms with the H on metal were searched, and a hydroxyl beside trapped electrons may lie lower. Further electrons count as the defect's if a metal within 4.2 Å of the H has a good share of them, so their trap may be a new bond beside it. Some starts at −1 moved metals or an O by 1 to 3 Å to make room for one, and how fast such a form arises is unknown. The learned potential followed up only the first round of those starts, and only where that gave a new or lower form. A hop moves an O or H by over 1.5 Å to another site, or changes what an H is bonded to. It keeps any trapped electrons at every minimum and saddle on its way, and in r²SCAN has a barrier back of at least 0.15 eV. Its barrier is r²SCAN's highest saddle over the start, with no zero-point energy or correction for images. Where it has several, those within 0.1 eV of that one were tested too, and some lower ones, as where its prefactor is large. Its rate adds the waiting time over any of them that lengthens the wait by a quarter or more in some method. An untested one may still be the slowest. A rate is along that one way, and counts no time in any minimum but the start. A hop's end may fall further. A single hop may be undone, so these aren't the activation energies of diffusion. Climbing-image nudged elastic bands (NEBs) ran towards the likeliest neighbouring minima. A saddle was sought at each hump, and any that converged was relaxed down both sides, until saddles, or NEBs with no hump, joined the two ends, or a few rounds had run. The lowest hops found are given, with each sort of end in turn. Rates are from harmonic transition-state theory with quantum modes and no thermal expansion, times Skodje and Truhlar's tunnelling factor for a parabolic barrier. A prefactor is one saddle's rate divided by exp(−barrier/kT), so it includes the zero-point energy, which the barrier leaves out. Every method's rate has r²SCAN's prefactor, in which any other mode within 15 cm⁻¹ of zero counts as 15. The modes are the whole cell's, at the lower cutoff. Structures and charges are r²SCAN's. In, Ga and Zn count as bonded to O within 2.65, 2.35 and 2.5 Å, and to H within 2.45, 2.2 and 2.25. A bond to O is broken or made if it passes that by 0.15 Å on both sides. Coordinates are in Å from the O, the vacant site, the H or the middle of two H.", "film's_making": "The film is modelled by 8 cubic, periodic and stoichiometric cells of 168 atoms, with no surface and no hydrogen of their own. A learned potential cooled each from a melt, at 30 K/ps from 1,900 to 700 K, at no pressure. Most compositions were cooled more slowly, but those like this one then tend to crystallise. r²SCAN relaxed the cells to zero pressure, though a cube keeps a shear stress of about 1 GPa, and aged them: it put a vacancy (neutral, and +2) or a proton at each O, or a hydride beside each metal atom, relaxed, undid that and relaxed again, and kept any form that was over 0.04 eV lower with no O–O or metal–metal bond. A wider search can still find lower ones. A sputtered or ALD film isn't made so, and its structure may differ.", "known_errors": "At 34 sites r²SCAN's search was repeated with twice the effort and another seed. Of their 50 lowest barriers, 37 stayed within 0.05 eV. The rest moved by a median of 24%, and three several-fold, mostly as the defect began in another form. At the full cutoff and with opposite finite differences, 12 hops' r²SCAN prefactors moved by 0.08 of a decade (root mean square; 20%), but the harmonic approximation itself wasn't tested. Converged again in cells eight times as large, in r²SCAN at the lower cutoff, 61 barriers moved by 0.10 eV (root mean square; 12% of their mean), and most where the defect rearranges the film widely. Nine more had saddles whose filled level lay over r²SCAN's conduction edge or within 0.3 eV of it, and at least four of those ionised. Even with their electrons kept at the defect, the nine fell by 25% on average (17% in HSE06 at those structures), and two by over 75%. At the same structures, 31 r²SCAN barriers differed in VASP by 0.05 eV (root mean square; 6%). Against the RPA at the same structures, 36 barriers of defects with H were on average 12% lower in r²SCAN, and 7 to 8% in HSE06 and DD-PBE0, while HISS's scattered by 12%. For 24 of bare vacancies, the root mean square difference was 5% in HSE06 and DD-PBE0, 10% in r²SCAN and 14% in HISS.", "lab_check": "We found no measured barrier or rate that is known to be this defect's, so these values are unchecked. Models of films' anneals and transistors' drift that were built on like calculations have missed their tests against measurements.", "cell": {"atoms": "In48 Zn24 O96", "side_Å": 13.01, "film's_density_g/cm³": 6.48}, "site": "cell 7, site 121 (In2Zn), an O that was chosen at random, apart from its cell's others", "charges": [{"charge": "+1", "start": {"vacant_O_site_in_the_perfect_film": {"its_metals_(and_how_many_O_each_has)": "Zn at 1.90 Å (4 O), In at 2.05 Å (5 O), In at 2.08 Å (5 O)", "Bader_charge_e": -1.27, "electron's_potential_energy_over_the_mean_at_O_eV": 0.05}, "hydrogen_is": "H on metal", "hydrogen": [{"nearest_O_Å": 2.633, "its_metals": "In at 1.74 Å (4 O)", "Bader_charge_e": -0.38}]}, "search": "64 relaxations at neighbouring places, 41 NEBs and 45 saddles", "ionising": "It can give electrons to the conduction band, as it becomes a hydroxyl. In r²SCAN the lowest such way found has its top 1.12 eV over the start. That is only an upper bound, and has no rate, since the band lies well over its true edge at this k-point.", "hops": [{"hop": "from H on metal to a hydroxyl", "saddles_on_the_way": 1, "H_moves_Å": [3.34], "film's_change": {"furthest_move": "In by 0.30 Å"}, "saddle": {"its_unstable_mode_moves_most": "H", "hydrogen": [{"nearest_O_Å": 1.489, "its_metals": "In at 1.99 Å (4 O)", "Bader_charge_e": 0.0}], "atoms_within_3.5_Å_of_the_moving_H_xyz": "H 0.00 0.00 0.00; O 1.24 0.21 -0.80; In -1.75 -0.22 0.93; In 2.17 -0.08 1.16; In 0.17 -0.05 -2.59; Zn 0.42 -2.62 -0.16; O -0.61 -1.92 -1.82; O -1.70 1.08 -2.04; O 1.65 -2.05 1.17; O 1.65 1.99 1.48; O -2.55 1.82 1.01; O -1.18 0.65 3.01; In -0.58 2.45 2.17; O -3.28 -0.91 -0.55", "imaginary_wavenumber_cm⁻¹": 1198}, "end": {"hydrogen_is": "a hydroxyl", "hydrogen": [{"nearest_O_Å": 0.978, "next_O_Å": 2.07, "between_those_O_Å": 3.04, "nearest_O's_metals": "In at 2.15 Å (6 O), In at 2.34 Å (5 O), In at 2.57 Å (5 O)", "Bader_charge_e": 0.57}], "trapped_electrons": {"of_the_highest_filled_level": "In with 4 O has 15% (and gains 0.43 e)"}}, "end_over_the_start_eV": {"r²SCAN": -0.39, "HSE06": -0.18, "DD-PBE0": -0.11, "HISS": 0.41, "HSE06, relaxed": -0.21}, "barrier_eV": {"r²SCAN": 0.85, "HSE06": 0.95, "DD-PBE0": 0.96, "HISS": 1.22, "HSE06, relaxed": 0.93}, "barrier's_range_across_methods": {"eV": 0.37, "percent_of_their_mean": 37}, "zero-point_change_eV": -0.09, "rates": {"100 °C": {"prefactor_THz": 620.0, "log10_of_the_rate_per_second": {"r²SCAN": 3.3, "HSE06": 2.0, "DD-PBE0": 1.9, "HISS": -1.6, "HSE06, relaxed": 2.3}, "range_in_decades": 4.9, "H's_rate_over_D's": 3.4}, "250 °C": {"prefactor_THz": 210.0, "log10_of_the_rate_per_second": {"r²SCAN": 6.1, "HSE06": 5.2, "DD-PBE0": 5.1, "HISS": 2.6, "HSE06, relaxed": 5.4}, "range_in_decades": 3.5, "H's_rate_over_D's": 2.1}, "400 °C": {"prefactor_THz": 130.0, "log10_of_the_rate_per_second": {"r²SCAN": 7.8, "HSE06": 7.0, "DD-PBE0": 7.0, "HISS": 5.0, "HSE06, relaxed": 7.2}, "range_in_decades": 2.7, "H's_rate_over_D's": 1.8}}, "notes": ["At the end, in r²SCAN, HSE06, HISS and relaxed HSE06, the highest filled level lies over the conduction edge or within 0.3 eV of it, so in a larger cell the band may take its electrons.", "At the end, the program warns of gap_may_close in HSE06 and DD-PBE0."]}, {"hop": "from H on metal to a hydroxyl", "saddles_on_the_way": 1, "H_moves_Å": [2.09], "film's_change": {"furthest_move": "In by 0.34 Å", "bonds_broken": "1 In–O"}, "saddle": {"its_unstable_mode_moves_most": "H", "hydrogen": [{"nearest_O_Å": 1.431, "next_O_Å": 2.63, "between_those_O_Å": 3.15, "nearest_O's_metals": "Zn at 2.15 Å (4 O), In at 2.21 Å (6 O), In at 2.35 Å (6 O), In at 2.48 Å (6 O)", "its_metals": "In at 1.91 Å (4 O), Zn at 2.18 Å (4 O)", "Bader_charge_e": 0.03}], "atoms_within_3.5_Å_of_the_moving_H_xyz": "H 0.00 0.00 0.00; O 0.22 -0.73 -1.21; In -1.07 0.75 1.39; Zn 1.23 -1.75 0.39; O -2.62 0.11 -0.15; In 1.05 1.09 -2.16; In -1.89 -1.89 -0.63; O -0.47 -2.65 0.71; O -0.89 2.11 -1.63; O 2.42 1.54 -0.66; O 2.49 -1.00 1.56; In 2.91 0.99 1.38; In -2.55 0.89 -2.21", "imaginary_wavenumber_cm⁻¹": 1193}, "end": {"hydrogen_is": "a hydroxyl", "hydrogen": [{"nearest_O_Å": 0.974, "next_O_Å": 2.2, "between_those_O_Å": 3.09, "nearest_O's_metals": "Zn at 2.24 Å (4 O), In at 2.26 Å (6 O), In at 2.36 Å (6 O)", "Bader_charge_e": 0.54}], "trapped_electrons": {"of_the_highest_filled_level": "In with 4 O has 22% (and gains 0.65 e)"}}, "end_over_the_start_eV": {"r²SCAN": 0.11, "HSE06": 0.25, "DD-PBE0": 0.29, "HISS": 0.69, "HSE06, relaxed": 0.23}, "barrier_eV": {"r²SCAN": 0.88, "HSE06": 0.98, "DD-PBE0": 0.99, "HISS": 1.26, "HSE06, relaxed": 1.0}, "barrier's_range_across_methods": {"eV": 0.37, "percent_of_their_mean": 37}, "zero-point_change_eV": -0.08, "rates": {"100 °C": {"prefactor_THz": 360.0, "log10_of_the_rate_per_second": {"r²SCAN": 2.6, "HSE06": 1.3, "DD-PBE0": 1.2, "HISS": -2.4, "HSE06, relaxed": 1.0}, "range_in_decades": 5.1, "H's_rate_over_D's": 3.2}, "250 °C": {"prefactor_THz": 120.0, "log10_of_the_rate_per_second": {"r²SCAN": 5.6, "HSE06": 4.6, "DD-PBE0": 4.5, "HISS": 2.0, "HSE06, relaxed": 4.4}, "range_in_decades": 3.6, "H's_rate_over_D's": 2.1}, "400 °C": {"prefactor_THz": 83.0, "log10_of_the_rate_per_second": {"r²SCAN": 7.3, "HSE06": 6.6, "DD-PBE0": 6.5, "HISS": 4.5, "HSE06, relaxed": 6.4}, "range_in_decades": 2.8, "H's_rate_over_D's": 1.8}}, "notes": ["At the end, in r²SCAN and HSE06, the highest filled level lies over the conduction edge or within 0.3 eV of it, so in a larger cell the band may take its electrons."]}, {"hop": "H moves among the metals", "saddles_on_the_way": 4, "H_moves_Å": [2.57], "film's_change": {"furthest_move": "O by 1.91 Å", "move_over_0.5_Å": "8 O, 3 In and 3 Zn", "bonds_broken": "6 In–O and 4 Zn–O", "bonds_made": "5 In–O and 4 Zn–O"}, "saddle": {"its_unstable_mode_moves_most": "H", "hydrogen": [{"nearest_O_Å": 2.457, "its_metals": "Zn at 1.70 Å (3 O), In at 2.14 Å (5 O)", "Bader_charge_e": -0.42}], "atoms_within_3.5_Å_of_the_moving_H_xyz": "H 0.00 0.00 0.00; Zn 0.53 -0.73 -1.44; In -1.44 1.45 -0.63; O 0.75 1.29 -1.96; O -1.10 -1.85 -1.48; O -0.80 2.33 1.20; In 2.43 1.55 -0.55; Zn -2.10 -0.14 2.35; O -2.98 0.75 0.78; O 2.27 1.64 1.69; Zn 2.87 -1.48 0.92; O -0.48 0.36 3.43", "imaginary_wavenumber_cm⁻¹": 112}, "end": {"hydrogen_is": "H on metal", "hydrogen": [{"nearest_O_Å": 2.647, "its_metals": "Zn at 1.63 Å (3 O), Zn at 1.84 Å (4 O)", "Bader_charge_e": -0.43}]}, "end_over_the_start_eV": {"r²SCAN": 0.53, "HSE06": 0.66, "DD-PBE0": 0.65, "HISS": 0.77, "HSE06, relaxed": 0.66}, "barrier_eV": {"r²SCAN": 0.99, "HSE06": 1.09, "DD-PBE0": 1.09, "HISS": 1.2, "HSE06, relaxed": 1.11}, "barrier's_range_across_methods": {"eV": 0.21, "percent_of_their_mean": 19}, "zero-point_change_eV": -0.05, "other_saddles_that_slow_it": [{"over_r²SCAN's_highest_eV": {"r²SCAN": -0.14, "HSE06": -0.15, "DD-PBE0": -0.15, "HISS": -0.14}, "imaginary_wavenumber_cm⁻¹": 50, "zero-point_change_eV": -0.06, "prefactor_THz": {"100 °C": 27.0, "250 °C": 20.0, "400 °C": 17.0}}, {"over_r²SCAN's_highest_eV": {"r²SCAN": -0.22, "HSE06": -0.32, "DD-PBE0": -0.31, "HISS": -0.38}, "imaginary_wavenumber_cm⁻¹": 43, "zero-point_change_eV": -0.01, "prefactor_THz": {"100 °C": 7.5, "250 °C": 7.0, "400 °C": 6.7}}], "rates": {"100 °C": {"prefactor_THz": 150.0, "log10_of_the_rate_per_second": {"r²SCAN": 0.7, "HSE06": -0.5, "DD-PBE0": -0.5, "HISS": -2.1, "HSE06, relaxed": -0.8}, "range_in_decades": 2.8, "H's_rate_over_D's": 1.2}, "250 °C": {"prefactor_THz": 120.0, "log10_of_the_rate_per_second": {"r²SCAN": 4.4, "HSE06": 3.5, "DD-PBE0": 3.5, "HISS": 2.4, "HSE06, relaxed": 3.3}, "range_in_decades": 2.0, "H's_rate_over_D's": 1.1}, "400 °C": {"prefactor_THz": 110.0, "log10_of_the_rate_per_second": {"r²SCAN": 6.3, "HSE06": 5.7, "DD-PBE0": 5.7, "HISS": 4.8, "HSE06, relaxed": 5.6}, "range_in_decades": 1.5, "H's_rate_over_D's": 1.1}}, "notes": ["Its rates, and H's over D's (in r²SCAN), count the other saddles given too, while the barrier and the prefactor beside them are those of r²SCAN's highest alone. A height over it is from single points at both saddles, as the search left them, with spin tested only at a narrow gap. Relaxed HSE06 takes HSE06's."]}], "notes": ["The search ended while the defect was still finding lower forms, so few of this one's hops were tried."]}], "note_on_the_runs": "A run of rough relaxations has up to four, with the time of all and the steps of the longest.", "run_times": ["rough r²SCAN relaxations of a search, in our DFT code, 22 runs (168 atoms): 399 to 1,607 s each on 4 vCPUs (AMD EPYC, AMD EPYC 9755, Intel Xeon).", "rough r²SCAN relaxations of a search, in our DFT code, 5 runs (168 atoms): 257 to 383 s each on 8 vCPUs (AMD EPYC).", "rough r²SCAN bands, with their saddles and descents, in our DFT code, 41 runs (168 atoms): 88 to 3,285 s each on 8 vCPUs (AMD EPYC, AMD EPYC 9755, Intel Xeon).", "r²SCAN saddle search and single point, in our DFT code, 4 runs (168 atoms): 309 to 366 s each on 8 vCPUs (AMD EPYC, AMD EPYC 9755, Intel Xeon).", "single points in HSE06, DD-PBE0, HISS, with the search for lower states, in our DFT code, 4 runs (168 atoms): 47 to 104 s each on one H100.", "HSE06 saddle search and single point, in our DFT code, 2 runs (168 atoms): 30 to 67 s each on one H100.", "r²SCAN relaxation and single point, in our DFT code, 3 runs (168 atoms): 267 to 595 s each on 8 vCPUs (AMD EPYC, AMD EPYC 9755).", "HSE06 relaxation and single point, in our DFT code, 3 runs (168 atoms): 25 to 31 s each on one H100.", "the whole cell's rough r²SCAN force constants, by finite differences, in our DFT code, 5 runs (168 atoms): 192 to 283 s each on one H100.", "single points in HSE06, DD-PBE0, HISS, with the search for lower states, in our DFT code, 2 runs (168 atoms): 42 to 54 s each on one H200.", "HSE06 saddle search and single point, in our DFT code (168 atoms): 28 s on one H200.", "the whole cell's rough r²SCAN force constants, by finite differences, in our DFT code (168 atoms): 177 s on one H200.", "single points in r²SCAN, HSE06, DD-PBE0, HISS, with the search for lower states, in our DFT code, 3 runs (168 atoms): 43 to 44 s each on one H100."]}